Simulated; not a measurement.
{"film": "amorphous In–Ga oxide (In:Ga = 3:1)", "defect": "one F in place of an O", "series": "F atoms in place of O in amorphous In–Ga oxide (In:Ga = 3:1), from site to site", "method": "Plane-wave PAW DFT in our DFT code, at the one k-point (¼, ¼, ¼) and at the film's own fixed lattice. r²SCAN found the structures, with the middle of a smooth cutoff at 330 eV in the searches and then at 540 eV. HSE06, DD-PBE0 and HISS are single points at those structures, at 510 eV. DD-PBE0 has 1/ε∞ = 0.255 of exact exchange, by the film's calculated ε∞, and HISS is a double range-separated hybrid. An even number of electrons was relaxed without spin, and then tested for a lower magnetic state in r²SCAN, but not in the hybrids. \"HSE06, relaxed\" is no single point, but has each structure converged again in HSE06. At each charge DFT relaxed starting structures about the site. Where a first round of those gave a form of the wanted sort, with an even number of electrons, a learned potential proposed more. The lowest form of that sort was taken, which needn't be the lowest in the cell. Where hops were searched, it then settled, step by step, into any lower minimum that it reaches with its charge kept, either over less than 0.2 eV or, if that minimum is no hop away, by a way no higher than its lowest hop. The film wasn't annealed about it. At +1 it's the ion F⁻ at the chosen O's site, or within 2.5 Å of it. At −1, r²SCAN searched for a form that traps two further electrons on metals, of which one lies within 4.2 Å of that site or of the ion. Where there is none, or the level (+1/−1) lies over the conduction edge, it's a shallow donor as far as this search shows, and any such trap is at most metastable. Its starts had the ion at or beside its site, so that form and level are for an ion that has had no time to diffuse away. Parting into a neutral vacancy and a distant ion is often lower, and is estimated apart, where both were calculated. That adds the vacancy's formation energy to that of the added ion that is its cell's lowest in r²SCAN, with no interaction or barrier. Charge 0 wasn't searched, since all three traps of one electron that we tested gave it to the band in a larger cell. A hop moves the defect by over 1.5 Å, or changes which anions are bonded to each other. It keeps its charge all the way, and in r²SCAN has a barrier back of at least 0.15 eV. Ways on which the charge leaves for a band weren't aimed at, and don't count. A move of under 2.5 Å counts only if the ion both loses a metal and gains one. Changing places with an O was hardly searched. A hop may only cross the void that it's in, and leaving that can take several times as much, so the lowest doesn't show how mobile it is. Its hops were aimed at places between the film's atoms. Most leave its own site vacant, though an O may move in. Those by way of a second vacancy, which may be far lower, weren't searched. A hop's barrier is r²SCAN's highest saddle over the start, with no zero-point energy or correction for images. Where it has several, those within 0.1 eV of that one were tested too, and some lower ones, as where its prefactor is large. Its rate adds the waiting time over any of them that lengthens the wait by a quarter or more in some method. An untested one may still be the slowest. A rate is along that one way, and counts no time in any minimum but the start. A hop's end may fall further. A single hop may be undone, so these aren't the activation energies of diffusion. Climbing-image nudged elastic bands (NEBs) ran towards the likeliest neighbouring minima. A saddle was sought at each hump, and any that converged was relaxed down both sides, until saddles, or NEBs with no hump, joined the two ends, or a few rounds had run. The lowest hops found are given, with each sort of end in turn. Rates are from harmonic transition-state theory with quantum modes and no thermal expansion, times Skodje and Truhlar's tunnelling factor for a parabolic barrier. A prefactor is one saddle's rate divided by exp(−barrier/kT), so it includes the zero-point energy, which the barrier leaves out. Every method's rate has r²SCAN's prefactor, in which any other mode within 15 cm⁻¹ of zero counts as 15. The modes are the whole cell's, at the lower cutoff. Structures and charges are r²SCAN's. A way that was still unjoined after a few rounds of NEBs was dropped, unless those put it under every joined hop, in which case more were run. In, Ga and Zn count as bonded to O, F or N within 2.65, 2.35 and 2.5 Å, and to Cl within 0.35 more. Two anions are bonded within 2.1 Å, or 2.3 with Cl. A metal's count of O leaves out an added O₂. Its bond to O is broken or made if it passes that length by 0.15 Å on both sides.", "film's_making": "The film is modelled by 8 cubic, periodic and stoichiometric cells of 180 atoms, with no surface and no hydrogen of their own. A learned potential cooled each from a melt, at 10 K/ps from 1,900 to 700 K, at no pressure. r²SCAN relaxed the cells to zero pressure, though a cube keeps a shear stress of about 1 GPa, and aged them: it put a vacancy (neutral, and +2) or a proton at each O, or a hydride beside each metal atom, relaxed, undid that and relaxed again, and kept any form that was over 0.04 eV lower with no O–O or metal–metal bond. A wider search can still find lower ones. A sputtered or ALD film isn't made so, and its structure may differ.", "known_errors": "At 14 sites of seven such defects in two compositions, r²SCAN's search was repeated with about twice the starts and paths. Two, of F and Cl in an O's place, found lower starts and hadn't ended. Of the others' 14 lowest barriers, eight stayed within 0.05 eV, and six fell, by 3 to 23%, so a lower hop is often missed. Converged again in cells four times as large, in r²SCAN at the lower cutoff, 13 barriers moved by 0.06 eV (root mean square; 4% of their mean), and one of them by about 20%. Another, which moves 26 atoms, didn't converge there. At the same structures, 94 r²SCAN barriers, none of them O₂'s, differed in VASP by 0.05 eV (root mean square; 4% of their mean), and the oxide ion's by 9%. Against the RPA at the same structures, 131 barriers of F, Cl, N₂ and the oxide ion differed by 8% in r²SCAN, 4% in HSE06, 5% in DD-PBE0 and 14% in HISS (root mean squares, over their mean of 1.3 eV). These defects' prefactors weren't tested, and nor was the harmonic approximation.", "lab_check": "We know of no measured barrier or rate that is surely this defect's, so these values are unchecked.", "cell": {"atoms": "In54 Ga18 O108", "side_Å": 13.27, "film's_density_g/cm³": 6.51}, "site": "cell 1, site 102 (In2Ga2), an O that was chosen at random, apart from its cell's others", "charges": [{"charge": "+1", "start": {"it_is": "a fluoride ion", "its_anions": [{"atom": "F", "its_metals_(and_how_many_O_each_has)": "Ga at 1.95 Å (5 O), In at 2.27 Å (5 O), In at 2.36 Å (6 O)", "Bader_charge_e": -0.8}]}, "search": "54 relaxations at neighbouring places, 51 NEBs and 64 saddles, some of which may be the same", "hops": [{"hop": "F moves to another place", "its_move_Å": 2.68, "its_metals": {"kept": "In", "lost": "InGa", "gained": "InGa"}, "from_its_site_at_the_start_and_the_end_Å": [0.4, 3.0], "an_O_ends_within_1_Å_of_where_it_was": true, "saddles_on_the_way": 4, "film's_change": {"furthest_move": "O by 2.87 Å", "move_over_0.5_Å": "20 O, 1 F, 7 In and 4 Ga", "bonds_broken": "14 In–O and 10 Ga–O", "bonds_made": "20 In–O and 4 Ga–O"}, "saddle": {"its_unstable_mode_moves_most": "O", "its_anions": [{"atom": "F", "its_metals_(and_how_many_O_each_has)": "In at 2.10 Å (4 O), Ga at 2.35 Å (5 O), In at 2.36 Å (4 O)", "Bader_charge_e": -0.8}], "moving_O's_metals": "Ga at 1.89 Å (5 O), Ga at 1.90 Å (5 O), In at 2.04 Å (6 O)", "atoms_within_3.5_Å_of_the_moving_O_xyz": "O 0.00 0.00 0.00; Ga 0.75 -0.45 -1.68; Ga 0.09 -1.68 0.89; In -0.08 1.37 1.51; O 1.39 -1.93 -0.61; O -1.00 -0.57 -2.35; O 0.62 -0.73 2.48; O -2.00 -1.64 1.09; O -2.12 1.69 0.90; In -2.30 -1.48 -1.11; O 0.84 2.92 -0.06; O 1.35 1.05 -2.57; F -0.81 -2.95 -0.88; O 2.04 1.72 2.18", "imaginary_wavenumber_cm⁻¹": 60}, "end": {"it_is": "a fluoride ion", "its_anions": [{"atom": "F", "its_metals_(and_how_many_O_each_has)": "In at 2.26 Å (5 O), In at 2.26 Å (5 O), Ga at 2.34 Å (4 O)", "Bader_charge_e": -0.81}]}, "end_over_the_start_eV": {"r²SCAN": 0.0, "HSE06": 0.11, "DD-PBE0": 0.1, "HISS": 0.02, "HSE06, relaxed": 0.07}, "barrier_eV": {"r²SCAN": 1.47, "HSE06": 1.54, "DD-PBE0": 1.53, "HISS": 1.49, "HSE06, relaxed": 1.51}, "barrier's_range_across_methods": {"eV": 0.07, "percent_of_their_mean": 4}, "zero-point_change_eV": 0.01, "other_saddles_that_slow_it": [{"over_r²SCAN's_highest_eV": {"r²SCAN": 0.0, "HSE06": 0.01, "DD-PBE0": 0.01, "HISS": 0.03}, "imaginary_wavenumber_cm⁻¹": 49, "zero-point_change_eV": 0.0, "prefactor_THz": {"100 °C": 250.0, "250 °C": 310.0, "400 °C": 350.0}}], "rates": {"100 °C": {"prefactor_THz": 83.0, "log10_of_the_rate_per_second": {"r²SCAN": -6.1, "HSE06": -7.1, "DD-PBE0": -6.9, "HISS": -6.5, "HSE06, relaxed": -6.7}, "range_in_decades": 0.9}, "250 °C": {"prefactor_THz": 110.0, "log10_of_the_rate_per_second": {"r²SCAN": -0.3, "HSE06": -1.0, "DD-PBE0": -0.9, "HISS": -0.6, "HSE06, relaxed": -0.7}, "range_in_decades": 0.7}, "400 °C": {"prefactor_THz": 120.0, "log10_of_the_rate_per_second": {"r²SCAN": 2.9, "HSE06": 2.4, "DD-PBE0": 2.4, "HISS": 2.7, "HSE06, relaxed": 2.6}, "range_in_decades": 0.5}}, "notes": ["Its rates count the other saddle given too, while the barrier and the prefactor beside them are those of r²SCAN's highest alone. A height over it is from single points at both saddles, as the search left them, with spin tested only at a narrow gap. Relaxed HSE06 takes HSE06's.", "Much of the cell rearranges on the way, so its barrier and prefactor may depend strongly on the cell's size."]}], "barriers_of_the_other_hops_that_were_found,_in_r²SCAN_at_the_lower_cutoff_eV": [1.93, 2.24, 2.25, 2.43, 2.65, 2.81], "notes": ["While its hops were searched, it settled 0.14 eV under the first search's lowest form, in r²SCAN, and they start from there.", "r²SCAN's search also met a minimum 0.45 eV under the start, with the defect 3.0 Å away and 8 of the atoms moved by over 0.5 Å."]}], "note_on_the_runs": "A run of rough relaxations has up to four, with the time of all and the steps of the longest.", "run_times": ["rough r²SCAN relaxations of a search, in our DFT code, 15 runs (180 atoms): 291 to 2,387 s each on 4 vCPUs (AMD EPYC, Intel Xeon).", "rough r²SCAN bands, with their saddles and descents, in our DFT code, 51 runs (180 atoms): 200 to 9,602 s each on 4 vCPUs (AMD EPYC, Intel Xeon).", "r²SCAN saddle search and single point, in our DFT code (180 atoms): 310 s on 8 vCPUs (AMD EPYC).", "single points in HSE06, DD-PBE0, HISS, with the search for lower states, in our DFT code, 2 runs (180 atoms): 43 s each on one H100.", "HSE06 saddle search and single point, in our DFT code (180 atoms): 45 s on one H100.", "r²SCAN relaxation and single point, in our DFT code (180 atoms): 708 s on 8 vCPUs (Intel Xeon).", "HSE06 relaxation and single point, in our DFT code (180 atoms): 27 s on one H100.", "the whole cell's rough r²SCAN force constants, by finite differences, in our DFT code, 3 runs (180 atoms): 238 to 267 s each on one H100.", "single points in r²SCAN, HSE06, DD-PBE0, HISS, with the search for lower states, in our DFT code, 2 runs (180 atoms): 49 to 56 s each on one H100."]}